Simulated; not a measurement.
{"formula": "BaRh2(P2O7)2", "space_group": "P-1", "property": "orbital make-up of the electronic states", "method": {"name": "r²SCAN, with Löwdin's projections of the states", "program": "our DFT code", "known_error": "In our tests on 61 crystals, our DFT code and VASP agreed within 0.05 eV on a centre and 1 point on a share nine times in ten, but another choice of orbitals often changes a share by 10 to 60% of itself, and typically moves a centre by 0.1 eV, or by 0.3 for an early metal's d and 0.7 for a metal's p."}, "notes": ["Our DFT code projects the states on free atoms' orbitals, made orthogonal by Löwdin's method, and our own script averages over energy, so counts and shares are approximate.", "A shell's centre is the mean energy of the middle 80% of its filled states, over all its element's atoms, and its marks are the means around their 10% and 90% points. Its count includes its share of the bonds, so a formally empty shell has one too.", "Energies are from the valence-band top, and states are counted down to −12 eV, or −17 for Ba 5p. A shell may have gaps between its marks, so its centre is a mean and needn't be a level. Weight in a distant band can pull a mark far out, and the centre too.", "The shares of the highest filled and the lowest empty state are means over any states that are degenerate with them. Those within 0.3 eV can differ, since a flatter band nearby can outweigh that state.", "The rest of the states lies in shells that aren't named, such as most elements' outer s, or in no orbital, as between the atoms. Most metals' empty p shells aren't projected on, so their neighbours' counts and shares take in part of that weight.", "The empty d shell of Ba is projected on for the shares, and not for the counts.", "The d shell of Ba is wide enough to take in part of the neighbours' states, so its weight in the filled states can be too high.", "These states are calculated without spin–orbit coupling, which would split Ba 5p.", "The remaining notes are on the crystal's structure and ground state.", "In our tests on compounds of Rh, Ir, Pd, Pt or Au with oxygen or a halogen, the gap in r²SCAN was typically 30 to 50% narrower than HSE06's, which may itself be too wide."], "caution": "Some of these results are doubtful; see the notes after them.", "structure": {"cell": {"a": 6.181, "b": 6.226, "c": 7.775, "alpha": 97.14, "beta": 101.07, "gamma": 105.72}, "sites": [["Ba", "1a", 0, 0, 0], ["Rh", "2i", 0.3714, 0.6926, 0.2244], ["P", "2i", 0.18, 0.4563, 0.8012], ["P", "2i", 0.4788, 0.2486, 0.3346], ["O", "2i", 0.0658, 0.6966, 0.28], ["O", "2i", 0.2029, 0.6387, 0.9602], ["O", "2i", 0.264, 0.5918, 0.6518], ["O", "2i", 0.3076, 0.3603, 0.2383], ["O", "2i", 0.3262, 0.2988, 0.8442], ["O", "2i", 0.4329, 0.026, 0.2063], ["O", "2i", 0.454, 0.224, 0.5195]], "relaxed_in": "r²SCAN", "starting_structure": "a guess, made by putting other elements into another crystal's structure, and relaxing or resizing it with learned potentials"}, "values": {"filled_shells": {"Ba 5p": {"electrons_per_atom": 6.0, "centre_eV": -11.65, "lower_mark_eV": -11.8, "upper_mark_eV": -10.1}, "Rh 4d": {"electrons_per_atom": 7.2, "centre_eV": -2.05, "lower_mark_eV": -6.8, "upper_mark_eV": -0.2}, "P 3p": {"electrons_per_atom": 1.1, "centre_eV": -6.81, "lower_mark_eV": -10.1, "upper_mark_eV": -3.3}, "O 2p": {"electrons_per_atom": 5.0, "centre_eV": -4.5, "lower_mark_eV": -8.3, "upper_mark_eV": -2.0}}, "shares_within_0.3_eV_of_the_valence_band_top_percent": {"Rh 4d": 63, "O 2p": 34, "P 3p": 1, "the rest": 2}, "shares_within_0.3_eV_of_the_conduction_band_bottom_percent": {"Rh 4d": 62, "O 2p": 21, "P 3p": 3, "the rest": 13}, "shares_of_the_highest_filled_state_percent": {"Rh 4d": 59, "O 2p": 39, "Ba 5d": 1, "the rest": 1}, "shares_of_the_lowest_empty_state_percent": {"Rh 4d": 64, "O 2p": 18, "P 3p": 3, "the rest": 14}}, "ground_state": {"method": "r²SCAN", "program": "our DFT code", "energy_above_hull_meV_per_atom": 0, "magnetic_order": "none"}, "notes_on_the_results": {"notes": ["What a shell has below the lowest energy that is counted, as in the 2s bands of N, O and F, is left out, so its count can be short. That limit may run through a band here, so the marks and centres of P 3p may depend on it.", "The highest energy at which Ba 5p holds most of the states is −11.56 eV, and the next band begins 0.15 eV above that."]}, "run_times": {"this_property": ["Our DFT code, r²SCAN single point with density of states, 2 runs (21 atoms, 100 k-points, 800-point k-mesh for the density of states): 64 to 68 s each on 16 vCPUs (AMD EPYC).", "Of these, the runs added for the analysis of the shells (methods run: r²SCAN) used 18 vCPU-minutes.", "Of these, the runs added for the analysis of the band edges (methods run: r²SCAN) used 17 vCPU-minutes.", "A calculation may also rest on runs that weren't added for it."]}}